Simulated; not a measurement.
{"series": "Adsorption of the compounds MF3 on a free monolayer of h-BN", "what_changes": "the central atom M", "about": "These values are gathered from the members' own records, and the series may have further members that aren't given here. A pair of members is compared in the methods that have both. The methods disagree on it if two put it in opposite orders, each by more than any stated margin, and it's otherwise too close to tell if one is within that margin. Signs are counted likewise. A percentage is null where the mean size is within the margin. Agreement between methods doesn't show that they're right.", "quantities": [{"quantity": "adsorption energy, in eV", "methods_and_checks": ["Plane-wave PAW DFT, with one adsorbate in a periodic slab's cell. A learned potential proposed the poses, r²SCAN+rVV10 relaxed the best, and the other functionals took its lowest structure, which they relaxed again on metals and left as it was elsewhere, so another form may be lower in them. Each value is for the lowest structure found in which the adsorbate stays whole, counted from the clean slab and the free adsorbate, and is negative for binding. A member that reacted in every start, or in effect in its lowest structure, is missing. Reactions weren't searched for and no barrier was calculated, so a member with no remark on a lower product may be only metastable too. Members can also differ in their cell, as each one's coverage shows, and unlike surfaces in their slab's thickness and in how fully they're ended."], "members": [{"member": "BF3", "note": "0.7 per nm²; no bond to the surface; its class is unchecked against measurements", "r²SCAN+rVV10": -0.28, "rev-vdW-DF2": -0.21, "RPBE-D3": -0.16, "HSE06-D3": -0.19, "ωB97M-V": -0.27}, {"member": "NF3", "note": "0.7 per nm²; no bond to the surface; its class is unchecked against measurements", "r²SCAN+rVV10": -0.2, "rev-vdW-DF2": -0.15, "RPBE-D3": -0.09, "HSE06-D3": -0.11, "ωB97M-V": -0.19}, {"member": "ClF3", "note": "0.7 per nm²; no bond to the surface; its class is unchecked against measurements", "r²SCAN+rVV10": -0.41, "rev-vdW-DF2": -0.41, "RPBE-D3": -0.34, "HSE06-D3": -0.23, "ωB97M-V": -0.24}], "agreement": {"margin": 0.05, "all methods": {"on_each_member's_sign": {"agree": 3, "disagree": 0}, "on_each_pair's_order": {"agree": 1, "disagree": 0, "too_close_to_tell": 2}}, "rev-vdW-DF2 against r²SCAN+rVV10": {"on_each_member's_sign": {"agree": 3, "disagree": 0}, "on_each_pair's_order": {"agree": 3, "disagree": 0}, "mean_difference": 0.04, "mean_absolute_difference_as_percent_of_the_mean_size": 13.5, "mean_absolute_difference_in_changes_between_members_as_percent_of_their_mean_size": 33.3}, "RPBE-D3 against r²SCAN+rVV10": {"on_each_member's_sign": {"agree": 3, "disagree": 0}, "on_each_pair's_order": {"agree": 3, "disagree": 0}, "mean_difference": 0.1, "mean_absolute_difference_as_percent_of_the_mean_size": 33.7, "mean_absolute_difference_in_changes_between_members_as_percent_of_their_mean_size": 23.8}, "HSE06-D3 against r²SCAN+rVV10": {"on_each_member's_sign": {"agree": 3, "disagree": 0}, "on_each_pair's_order": {"agree": 2, "disagree": 0, "too_close_to_tell": 1}, "mean_difference": 0.12, "mean_absolute_difference_as_percent_of_the_mean_size": 40.4, "mean_absolute_difference_in_changes_between_members_as_percent_of_their_mean_size": 42.9}, "ωB97M-V against r²SCAN+rVV10": {"on_each_member's_sign": {"agree": 3, "disagree": 0}, "on_each_pair's_order": {"agree": 1, "disagree": 0, "too_close_to_tell": 2}, "mean_difference": 0.0633, "mean_absolute_difference_as_percent_of_the_mean_size": 21.3, "mean_absolute_difference_in_changes_between_members_as_percent_of_their_mean_size": 76.2}}}]}